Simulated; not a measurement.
{"series": "Pt clusters on graphene", "what_changes": "the number of atoms", "about": "These values are gathered from the members' own records, and the series may have further members that aren't given here. A pair of members is compared in the methods that have both. The methods disagree on it if two put it in opposite orders, each by more than any stated margin, and it's otherwise too close to tell if one is within that margin. Signs are counted likewise. A percentage is null where the mean size is within the margin. Agreement between methods doesn't show that they're right.", "quantities": [{"quantity": "heaped less flat, for the whole cluster (positive if flat is lower), in eV", "methods_and_checks": ["Slab DFT in our DFT code, on the lowest flat and heaped clusters that a search with learned potentials and DFT found. Each semilocal method relaxed those, and any hybrid's or VASP's values are single points. A positive binding is a gain. One that breaks or much stretches a bond of the slab counts as reacted, and is used only where no other was found, or where most clusters react. A cluster is heaped if an atom sits on top of others, or stands over 1.2 Å above one and clearly further from the slab, so an upright one counts. Any other is called flat, and can be tilted, puckered or even three-dimensional. Either may be a saddle. This method missed our own marks against measurements. In r²SCAN+rVV10, dimers' binding on metals had a median error of 47% (0.09 eV; always guessing the measured median gives 34%), too strong in 6 of 14, with the right sign in 10 of 11 changes over 0.1 eV. Lone atoms' binding, nearly all on metals, had a median error of 26% (0.53 eV; always guessing the measured median gives 15%), too strong in 21 of 26, with the right sign in 48 of 62 changes over 0.1 eV. Whether the flat cluster of six is the lower gave the observed wetting in 50 of 59 pairs, and wrongly said 'wets' in 9 and 'does not wet' in 0, while guessing that metals alone are wetted gets 50. No nitride, silica or passivated face was among these. The search can miss a form's lowest cluster, and the slab, its mesh or a sheet's cell can be too small. A search of twice the effort from another seed, on 25 random pairs whose surface mostly stays intact, ended over 0.1 eV lower for 8 of 129 structures and as much higher for 1 (by at most 1.2 eV, or 11% of that one's binding against free atoms). It found 6 forms that the first hadn't, and missed 3. With a denser mesh (and a metal one layer thicker) or a wider sheet, the binding per atom of 12 clusters of four against free atoms moved by at most 0.09 eV (2%). Heaped less flat moved by at most 0.11 eV (10% of its mean size), but for one case whose new search missed the lowest heap, by 2.0 eV."], "members": [{"member": "2 atoms", "note": "Its own record lists doubts.", "r²SCAN+rVV10": -0.29, "PBEsol": -0.02, "rev-vdW-DF2": -0.16}, {"member": "3 atoms", "note": "Its own record lists doubts.", "r²SCAN+rVV10": -1.26, "PBEsol": -1.14, "rev-vdW-DF2": -1.09}, {"member": "4 atoms", "note": "Its own record lists doubts.", "r²SCAN+rVV10": -1.77, "PBEsol": -1.62, "rev-vdW-DF2": -1.51}, {"member": "5 atoms", "note": "Its own record lists doubts.", "r²SCAN+rVV10": -1.81, "PBEsol": -1.83, "rev-vdW-DF2": -1.67}, {"member": "6 atoms", "note": "Its flat form's atoms differ in height by 0.9 Å, so that form isn't a level layer. Its own record lists doubts.", "r²SCAN+rVV10": -1.54, "rev-vdW-DF2": -1.81}], "agreement": {"margin": 0.05, "all methods": {"on_each_member's_sign": {"agree": 4, "disagree": 0, "too_close_to_tell": 1}, "on_each_pair's_order": {"agree": 7, "disagree": 2, "too_close_to_tell": 1}}, "rev-vdW-DF2 against r²SCAN+rVV10": {"on_each_member's_sign": {"agree": 5, "disagree": 0}, "on_each_pair's_order": {"agree": 7, "disagree": 2, "too_close_to_tell": 1}, "mean_difference": 0.086, "mean_absolute_difference_as_percent_of_the_mean_size": 14.5, "mean_absolute_difference_in_changes_between_members_as_percent_of_their_mean_size": 31.0}, "PBEsol against r²SCAN+rVV10": {"on_each_member's_sign": {"agree": 3, "disagree": 0, "too_close_to_tell": 1}, "on_each_pair's_order": {"agree": 5, "disagree": 0, "too_close_to_tell": 1}, "mean_difference": 0.13, "mean_absolute_difference_as_percent_of_the_mean_size": 10.9, "mean_absolute_difference_in_changes_between_members_as_percent_of_their_mean_size": 17.8}}}, {"quantity": "binding of the last atom, against a lone adatom, in eV", "methods_and_checks": ["Slab DFT in our DFT code, on the lowest flat and heaped clusters that a search with learned potentials and DFT found. Each semilocal method relaxed those, and any hybrid's or VASP's values are single points. A positive binding is a gain. One that breaks or much stretches a bond of the slab counts as reacted, and is used only where no other was found, or where most clusters react. A cluster is heaped if an atom sits on top of others, or stands over 1.2 Å above one and clearly further from the slab, so an upright one counts. Any other is called flat, and can be tilted, puckered or even three-dimensional. Either may be a saddle. This method missed our own marks against measurements. In r²SCAN+rVV10, dimers' binding on metals had a median error of 47% (0.09 eV; always guessing the measured median gives 34%), too strong in 6 of 14, with the right sign in 10 of 11 changes over 0.1 eV. Lone atoms' binding, nearly all on metals, had a median error of 26% (0.53 eV; always guessing the measured median gives 15%), too strong in 21 of 26, with the right sign in 48 of 62 changes over 0.1 eV. Whether the flat cluster of six is the lower gave the observed wetting in 50 of 59 pairs, and wrongly said 'wets' in 9 and 'does not wet' in 0, while guessing that metals alone are wetted gets 50. No nitride, silica or passivated face was among these. The search can miss a form's lowest cluster, and the slab, its mesh or a sheet's cell can be too small. A search of twice the effort from another seed, on 25 random pairs whose surface mostly stays intact, ended over 0.1 eV lower for 8 of 129 structures and as much higher for 1 (by at most 1.2 eV, or 11% of that one's binding against free atoms). It found 6 forms that the first hadn't, and missed 3. With a denser mesh (and a metal one layer thicker) or a wider sheet, the binding per atom of 12 clusters of four against free atoms moved by at most 0.09 eV (2%). Heaped less flat moved by at most 0.11 eV (10% of its mean size), but for one case whose new search missed the lowest heap, by 2.0 eV."], "members": [{"member": "2 atoms", "note": "Its own record lists doubts.", "r²SCAN+rVV10": 1.52, "PBEsol": 1.3, "rev-vdW-DF2": 1.31}, {"member": "3 atoms", "note": "Its own record lists doubts.", "r²SCAN+rVV10": 2.56, "PBEsol": 2.74, "rev-vdW-DF2": 2.47}, {"member": "4 atoms", "note": "Its own record lists doubts.", "r²SCAN+rVV10": 2.26, "PBEsol": 2.08, "rev-vdW-DF2": 1.96}, {"member": "5 atoms", "note": "Its own record lists doubts.", "r²SCAN+rVV10": 2.54, "PBEsol": 2.58, "rev-vdW-DF2": 2.51}, {"member": "6 atoms", "note": "Its flat form's atoms differ in height by 0.9 Å, so that form isn't a level layer. Its own record lists doubts.", "r²SCAN+rVV10": 2.93, "PBEsol": 2.98, "rev-vdW-DF2": 2.71}], "agreement": {"margin": 0.05, "all methods": {"on_each_member's_sign": {"agree": 5, "disagree": 0}, "on_each_pair's_order": {"agree": 9, "disagree": 0, "too_close_to_tell": 1}}, "PBEsol against r²SCAN+rVV10": {"on_each_member's_sign": {"agree": 5, "disagree": 0}, "on_each_pair's_order": {"agree": 9, "disagree": 0, "too_close_to_tell": 1}, "mean_difference": -0.026, "mean_absolute_difference_as_percent_of_the_mean_size": 5.7, "mean_absolute_difference_in_changes_between_members_as_percent_of_their_mean_size": 33.0}, "rev-vdW-DF2 against r²SCAN+rVV10": {"on_each_member's_sign": {"agree": 5, "disagree": 0}, "on_each_pair's_order": {"agree": 9, "disagree": 0, "too_close_to_tell": 1}, "mean_difference": -0.17, "mean_absolute_difference_as_percent_of_the_mean_size": 7.2, "mean_absolute_difference_in_changes_between_members_as_percent_of_their_mean_size": 21.5}}}, {"quantity": "energy per atom over the bulk metal, in eV", "methods_and_checks": ["Slab DFT in our DFT code, on the lowest flat and heaped clusters that a search with learned potentials and DFT found. Each semilocal method relaxed those, and any hybrid's or VASP's values are single points. A positive binding is a gain. One that breaks or much stretches a bond of the slab counts as reacted, and is used only where no other was found, or where most clusters react. A cluster is heaped if an atom sits on top of others, or stands over 1.2 Å above one and clearly further from the slab, so an upright one counts. Any other is called flat, and can be tilted, puckered or even three-dimensional. Either may be a saddle. This method missed our own marks against measurements. In r²SCAN+rVV10, dimers' binding on metals had a median error of 47% (0.09 eV; always guessing the measured median gives 34%), too strong in 6 of 14, with the right sign in 10 of 11 changes over 0.1 eV. Lone atoms' binding, nearly all on metals, had a median error of 26% (0.53 eV; always guessing the measured median gives 15%), too strong in 21 of 26, with the right sign in 48 of 62 changes over 0.1 eV. Whether the flat cluster of six is the lower gave the observed wetting in 50 of 59 pairs, and wrongly said 'wets' in 9 and 'does not wet' in 0, while guessing that metals alone are wetted gets 50. No nitride, silica or passivated face was among these. The search can miss a form's lowest cluster, and the slab, its mesh or a sheet's cell can be too small. A search of twice the effort from another seed, on 25 random pairs whose surface mostly stays intact, ended over 0.1 eV lower for 8 of 129 structures and as much higher for 1 (by at most 1.2 eV, or 11% of that one's binding against free atoms). It found 6 forms that the first hadn't, and missed 3. With a denser mesh (and a metal one layer thicker) or a wider sheet, the binding per atom of 12 clusters of four against free atoms moved by at most 0.09 eV (2%). Heaped less flat moved by at most 0.11 eV (10% of its mean size), but for one case whose new search missed the lowest heap, by 2.0 eV."], "members": [{"member": "2 atoms", "note": "Its own record lists doubts.", "r²SCAN+rVV10": 3.61, "PBEsol": 3.65, "rev-vdW-DF2": 3.38}, {"member": "3 atoms", "note": "Its own record lists doubts.", "r²SCAN+rVV10": 3.01, "PBEsol": 2.95, "rev-vdW-DF2": 2.77}, {"member": "4 atoms", "note": "Its own record lists doubts.", "r²SCAN+rVV10": 2.78, "PBEsol": 2.77, "rev-vdW-DF2": 2.6}, {"member": "5 atoms", "note": "Its own record lists doubts.", "r²SCAN+rVV10": 2.59, "PBEsol": 2.56, "rev-vdW-DF2": 2.38}, {"member": "6 atoms", "note": "Its flat form's atoms differ in height by 0.9 Å, so that form isn't a level layer. Its own record lists doubts.", "r²SCAN+rVV10": 2.4, "PBEsol": 2.35, "rev-vdW-DF2": 2.21}], "agreement": {"margin": 0.04, "all methods": {"on_each_member's_sign": {"agree": 5, "disagree": 0}, "on_each_pair's_order": {"agree": 10, "disagree": 0}}, "PBEsol against r²SCAN+rVV10": {"on_each_member's_sign": {"agree": 5, "disagree": 0}, "on_each_pair's_order": {"agree": 10, "disagree": 0}, "mean_difference": -0.022, "mean_absolute_difference_as_percent_of_the_mean_size": 1.3, "mean_absolute_difference_in_changes_between_members_as_percent_of_their_mean_size": 8.5}, "rev-vdW-DF2 against r²SCAN+rVV10": {"on_each_member's_sign": {"agree": 5, "disagree": 0}, "on_each_pair's_order": {"agree": 10, "disagree": 0}, "mean_difference": -0.21, "mean_absolute_difference_as_percent_of_the_mean_size": 7.3, "mean_absolute_difference_in_changes_between_members_as_percent_of_their_mean_size": 5.6}}}]}